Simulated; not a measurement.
{"material": "Cmcm InI(010) on Fm-3m CaSe(100)", "family": "junctions of semiconductors and insulators", "design": {"substrate": "CaSe", "film": "InI", "fit": 1}, "method": "One abrupt interface between two stoichiometric slabs in vacuum, at 0 K, with the film strained to the substrate. Indices are on the axes of each space group's standard setting. Each crystal was relaxed beforehand in r²SCAN+rVV10 in VASP. The learned potential PET-MAD ranked its faces and endings, and with D3 chose the arrangement, and but for magnetic metals and some other magnets set the film's thinning and inner displacements and each slab's far face, which DFT holds as they are. r²SCAN+rVV10 in our DFT code (PAW, 480 eV, dipole correction) relaxed up to 6 Å on each side of the interface, and the same atoms of each slab alone, for up to three pairs of endings. The values are those of the pair with the highest work of separation less the cost of its two cuts, which is the potential's less what the bare slabs gain in DFT. Band edges are those of the unstrained bulk crystals in HSE06, plus any spin–orbit shift from r²SCAN in VASP, lined up by the atoms' potentials in each slab's middle, and followed to the interface along any field there.", "check_against_measurements": {"summary": "The valence offsets were compared with published measurements on 103 pairs, whatever face was measured, and the conduction offsets on 40, many of them derived from measured gaps. They were 0.91 and 0.93 eV off (root mean square). Half of the valence offsets were within 0.38 eV, but 19 missed by over 1 eV, and the worst by 3.9 eV. Sorted afterwards, those with a face that is said to be made neutral by a partly filled plane, or with a warning of a field, did no better than predicting no change, and those with a gap of over 6 eV were about 1.2 eV off. The work and the dipole are unchecked. About a fifth of the library was added after this comparison: most of its magnets, ordered alloys and semimetals, every crystal of over 24 atoms, and those with Pr, Nd or a noble gas.", "properties": {"valence offset": {"bar": "missed, with a mean error in a change of 0.92 eV, against a bar of 0.35 and 1.76 for predicting no change", "least_change_taken_as_resolved": "0.95 eV"}, "conduction offset": {"bar": "missed, with a mean error in a change of 0.70 eV, against a bar of 0.35 and 1.42 for predicting no change", "least_change_taken_as_resolved": "0.95 eV"}}}, "known_limit": "Our DFT code often warns that a k-mesh, which is shifted off Γ, lacks the crystal's symmetry. For 107 bulk crystals with that warning, the HSE06 gaps were within 0.1 eV of VASP's. Its effect on the slabs is untested.", "warnings": ["Nothing tests how far the two crystals would react in time, or whether this interface could be grown. Other faces, endings or oxygen contents can give very different values."], "substrate": {"formula": "CaSe", "space_group": "Fm-3m", "lattice_lengths_A": [5.92, 5.92, 5.92], "face": "(100)", "cells_in_the_ending": 1, "outer_planes_before_relaxing": "CaSe, CaSe at 3.0 Å", "on_the_relaxed_bare_face": "each element's outermost atom lies at a depth of 0.0 Å for Se and 0.1 Å for Ca", "hse06_gap_eV": 2.85, "r2scan_rvv10_gap_without_spin_orbit_coupling_eV": 2.46, "spin_orbit_coupling_included": true, "bare_ionisation_energy_eV": 5.02, "bare_electron_affinity_eV": 2.18}, "film": {"formula": "InI", "space_group": "Cmcm", "lattice_lengths_A": [4.852, 12.628, 4.711], "face": "(010)", "cells_in_the_ending": 1, "outer_planes_before_relaxing": "In, I at 0.6 Å", "on_the_relaxed_bare_face": "each element's outermost atom lies at a depth of 0.0 Å for In and 0.7 Å for I", "note": "The lattice lengths are the unstrained crystal's, and the bare levels the strained film's.", "hse06_gap_eV": 1.42, "r2scan_rvv10_gap_without_spin_orbit_coupling_eV": 1.26, "spin_orbit_coupling_included": true, "bare_ionisation_energy_eV": 4.6, "bare_electron_affinity_eV": 3.18}, "fit": "4 cells of InI(010) on 5 of CaSe(100), with [100] along [01-3], in 87.6 Å² and 134 atoms; the film is strained by −0.7% and −3.5% in the plane and +1.7% along its normal", "values": {"valence_offset_eV": 0.58, "conduction_offset_eV": -0.85, "work_of_separation_J_per_m2": 0.36, "shortest_distance_across_A": 3.35, "interface_dipole_eV": 0.16, "alignment": "straddling (type I), with the lower conduction edge in InI and the higher valence edge in InI"}, "standard_errors": {}, "definitions": {"valence_offset_eV": "The film's valence edge less the substrate's.", "conduction_offset_eV": "The film's conduction edge less the substrate's.", "work_of_separation_J_per_m2": "The energy to part the interface into two relaxed slabs, with the film still strained.", "shortest_distance_across_A": "The shortest distance between an atom of the substrate and one of the film.", "interface_dipole_eV": "How far joining raises the film's levels against the substrate's, from where a common vacuum level puts them."}, "search": ["the learned potential PET-MAD, with D3's dispersion, relaxed 32 placings, and has a work of separation of 0.34 J/m² for this one", "CaSe ends, before relaxing and in one cell of its face, in CaSe, CaSe at 3.0 Å", "InI ends, before relaxing and in one cell of its face, in In, I at 0.6 Å"], "other_endings": [], "bonding": "shortest distance across 3.35 Å (I–Ca, the film's atom first); contacts within 1.17 times their covalent radii and 0.7 Å of both atoms' shortest: I–Ca 1.1 per nm² at 3.35 Å, In–Ca 4.6 per nm² at 3.54–3.57 Å", "structure": {"cell_A": [[4.186, 8.373, 0.0], [-8.373, 4.186, 0.0], [0.0, 0.0, 57.6]], "symbols": "Ca Se Ca Se Ca Se Ca Se Ca Se Ca Se Ca Se Ca Se Ca Se Ca Se Ca Se Ca Se Ca Se Ca Se Ca Se Ca Se Ca Se Ca Se Ca Se Ca Se Ca Se Ca Se Ca Se Ca Se Ca Se Ca Se Ca Se Ca Se Ca Se Ca Se Ca Se Ca Se Ca Se Ca Se Ca Se In I I In In I I In In I I In In I I In In I I In In I I In In I I In In I I In In I I In In I I In In I I In In I I In In I I In In I I In In I I In In I I In", "substrate_atoms": 70, "positions_from_the_learned_potential_A": [[-4.19, 4.19, 6.9], [-2.09, 6.28, 6.78], [-2.09, 6.28, 9.75], [-4.19, 4.19, 9.79], [-4.19, 4.19, 12.73], [-2.09, 6.28, 12.73], [-2.09, 6.28, 15.69], [-4.19, 4.19, 15.69], [-4.19, 4.19, 18.65], [-2.09, 6.28, 18.65], [-2.09, 6.29, 21.61], [-4.18, 4.19, 21.6], [-4.17, 4.2, 24.49], [-2.08, 6.27, 24.57], [-4.19, 8.37, 6.9], [-2.09, 10.46, 6.78], [-2.09, 10.47, 9.75], [-4.19, 8.37, 9.79], [-4.19, 8.37, 12.73], [-2.09, 10.47, 12.73], [-2.09, 10.47, 15.69], [-4.19, 8.37, 15.69], [-4.19, 8.37, 18.65], [-2.09, 10.47, 18.65], [-2.08, 10.46, 21.61], [-4.19, 8.37, 21.6], [-4.19, 8.38, 24.49], [-2.1, 10.46, 24.56], [-4.19, 12.56, 6.9], [-6.28, 6.28, 6.78], [-6.28, 6.28, 9.75], [4.18, 8.37, 9.79], [0.0, 0.0, 12.73], [-6.28, 6.28, 12.73], [-6.28, 6.28, 15.69], [0.0, 0.0, 15.69], [0.0, 0.0, 18.65], [-6.28, 6.28, 18.65], [-6.28, 6.28, 21.62], [-8.37, 4.19, 21.6], [-4.17, 12.55, 24.48], [-6.28, 6.28, 24.6], [0.0, 4.19, 6.9], [2.09, 6.28, 6.78], [2.09, 6.28, 9.75], [-0.0, 4.19, 9.79], [0.0, 4.19, 12.73], [2.09, 6.28, 12.73], [2.09, 6.28, 15.69], [0.0, 4.19, 15.69], [0.0, 4.19, 18.65], [2.09, 6.28, 18.65], [2.09, 6.28, 21.61], [0.0, 4.18, 21.6], [-0.01, 4.18, 24.49], [2.1, 6.29, 24.57], [0.0, 8.37, 6.9], [-2.09, 2.09, 6.78], [-2.09, 2.09, 9.75], [-0.0, 8.37, 9.79], [0.0, 8.37, 12.73], [-2.09, 2.09, 12.73], [-2.09, 2.09, 15.69], [0.0, 8.37, 15.69], [0.0, 8.37, 18.65], [-2.09, 2.09, 18.65], [-2.1, 2.08, 21.61], [0.0, 8.37, 21.62], [0.0, 8.37, 24.58], [-2.1, 2.1, 24.57], [-1.03, 6.21, 50.82], [0.02, 3.08, 50.14], [-3.12, 2.04, 47.56], [0.02, 3.08, 46.9], [-2.07, 4.13, 44.41], [1.07, 5.18, 43.75], [-2.07, 4.13, 41.15], [-1.02, 1.0, 40.5], [-1.02, 6.23, 37.99], [0.03, 3.09, 37.33], [-3.12, 2.04, 34.73], [0.02, 3.09, 34.08], [-2.08, 4.13, 31.56], [1.04, 5.24, 30.91], [-2.08, 4.13, 28.28], [-1.07, 1.15, 27.6], [-3.12, 2.02, 50.82], [2.11, 7.26, 50.14], [-1.02, 6.23, 47.56], [2.11, 7.27, 46.9], [0.02, 8.32, 44.41], [-1.02, 1.0, 43.75], [0.02, 8.32, 41.15], [1.07, 5.18, 40.5], [-3.12, 2.04, 37.99], [2.12, 7.28, 37.33], [-1.02, 6.23, 34.73], [2.12, 7.28, 34.08], [0.02, 8.33, 31.68], [-1.09, 0.98, 30.9], [0.01, 8.35, 27.92], [1.19, 5.19, 27.64], [-5.22, 8.3, 50.82], [-4.17, 5.17, 50.14], [-7.3, 4.14, 47.56], [-4.17, 5.18, 46.9], [-6.26, 6.23, 44.41], [-3.11, 7.28, 43.75], [-6.26, 6.23, 41.15], [-5.21, 3.09, 40.5], [-5.21, 8.32, 37.99], [-4.16, 5.18, 37.33], [-7.3, 4.13, 34.73], [-4.16, 5.18, 34.08], [-6.27, 6.23, 31.6], [-3.07, 7.28, 30.92], [-6.28, 6.24, 28.52], [-5.38, 3.1, 27.61], [-7.31, 4.12, 50.82], [-2.08, 9.36, 50.14], [-5.21, 8.32, 47.56], [-2.08, 9.36, 46.9], [-4.16, 10.41, 44.41], [-5.21, 3.09, 43.75], [-4.16, 10.41, 41.15], [-3.12, 7.28, 40.5], [-7.3, 4.13, 37.99], [-2.07, 9.37, 37.33], [-5.21, 8.32, 34.73], [-2.07, 9.37, 34.08], [-4.17, 10.42, 31.54], [-5.2, 3.05, 30.91], [-4.18, 10.42, 28.28], [-3.14, 7.14, 27.64]], "relaxed_positions_A": [[-4.19, 4.19, 6.9], [-2.09, 6.28, 6.78], [-2.09, 6.28, 9.75], [-4.19, 4.19, 9.79], [-4.19, 4.19, 12.73], [-2.09, 6.28, 12.73], [-2.09, 6.28, 15.69], [-4.19, 4.19, 15.69], [-4.19, 4.19, 18.65], [-2.09, 6.28, 18.65], [-2.09, 6.29, 21.61], [-4.18, 4.19, 21.59], [-4.18, 4.19, 24.48], [-2.08, 6.27, 24.56], [-4.19, 8.37, 6.9], [-2.09, 10.46, 6.78], [-2.09, 10.47, 9.75], [-4.19, 8.37, 9.79], [-4.19, 8.37, 12.73], [-2.09, 10.47, 12.73], [-2.09, 10.47, 15.69], [-4.19, 8.37, 15.69], [-4.19, 8.37, 18.65], [-2.09, 10.47, 18.65], [-2.09, 10.46, 21.61], [-4.19, 8.37, 21.59], [-4.19, 8.38, 24.48], [-2.1, 10.46, 24.56], [-4.19, 12.56, 6.9], [-6.28, 6.28, 6.78], [-6.28, 6.28, 9.75], [4.18, 8.37, 9.79], [0.0, 0.0, 12.73], [-6.28, 6.28, 12.73], [-6.28, 6.28, 15.69], [0.0, 0.0, 15.69], [0.0, 0.0, 18.65], [-6.28, 6.28, 18.65], [-6.28, 6.28, 21.62], [-8.37, 4.18, 21.59], [-4.18, 12.55, 24.48], [-6.28, 6.28, 24.59], [0.0, 4.19, 6.9], [2.09, 6.28, 6.78], [2.09, 6.28, 9.75], [-0.0, 4.19, 9.79], [0.0, 4.19, 12.73], [2.09, 6.28, 12.73], [2.09, 6.28, 15.69], [0.0, 4.19, 15.69], [0.0, 4.19, 18.65], [2.09, 6.28, 18.65], [2.09, 6.28, 21.61], [-0.0, 4.18, 21.59], [-0.0, 4.18, 24.48], [2.1, 6.29, 24.56], [0.0, 8.37, 6.9], [-2.09, 2.09, 6.78], [-2.09, 2.09, 9.75], [-0.0, 8.37, 9.79], [0.0, 8.37, 12.73], [-2.09, 2.09, 12.73], [-2.09, 2.09, 15.69], [0.0, 8.37, 15.69], [0.0, 8.37, 18.65], [-2.09, 2.09, 18.65], [-2.1, 2.09, 21.61], [0.0, 8.37, 21.61], [0.0, 8.37, 24.58], [-2.1, 2.1, 24.56], [-1.04, 6.22, 50.81], [0.01, 3.08, 50.14], [-3.13, 2.05, 47.56], [0.01, 3.09, 46.9], [-2.08, 4.14, 44.41], [1.06, 5.19, 43.75], [-2.08, 4.14, 41.15], [-1.03, 1.0, 40.5], [-1.03, 6.23, 37.98], [0.02, 3.09, 37.33], [-3.13, 2.05, 34.73], [0.01, 3.09, 34.08], [-2.08, 4.13, 31.58], [1.04, 5.24, 30.92], [-2.08, 4.14, 28.29], [-1.06, 1.16, 27.65], [-3.13, 2.03, 50.81], [2.1, 7.27, 50.14], [-1.03, 6.24, 47.56], [2.1, 7.28, 46.9], [0.01, 8.33, 44.41], [-1.03, 1.0, 43.75], [0.01, 8.33, 41.15], [1.06, 5.19, 40.5], [-3.13, 2.05, 37.98], [2.11, 7.28, 37.33], [-1.03, 6.23, 34.73], [2.11, 7.28, 34.08], [0.01, 8.33, 31.68], [-1.09, 0.99, 30.91], [0.0, 8.34, 27.93], [1.2, 5.2, 27.66], [-5.23, 8.31, 50.81], [-4.18, 5.18, 50.14], [-7.31, 4.14, 47.56], [-4.18, 5.18, 46.9], [-6.27, 6.23, 44.41], [-3.12, 7.28, 43.75], [-6.27, 6.23, 41.15], [-5.22, 3.09, 40.5], [-5.22, 8.33, 37.98], [-4.17, 5.19, 37.33], [-7.31, 4.14, 34.73], [-4.17, 5.19, 34.08], [-6.27, 6.23, 31.63], [-3.08, 7.28, 30.93], [-6.28, 6.24, 28.54], [-5.38, 3.09, 27.65], [-7.32, 4.12, 50.81], [-2.09, 9.36, 50.14], [-5.22, 8.33, 47.56], [-2.09, 9.37, 46.9], [-4.17, 10.42, 44.41], [-5.22, 3.09, 43.75], [-4.17, 10.42, 41.15], [-3.13, 7.28, 40.5], [-7.31, 4.14, 37.98], [-2.08, 9.37, 37.33], [-5.22, 8.33, 34.73], [-2.08, 9.37, 34.08], [-4.17, 10.42, 31.57], [-5.21, 3.05, 30.92], [-4.18, 10.42, 28.3], [-3.13, 7.13, 27.66]], "largest_force_eV_per_A": 0.018}, "run_times": ["structure search with the learned potential PET-MAD and D3 (134 atoms): 78 s on 16 vCPUs (AMD EPYC).", "r²SCAN+rVV10 potentials and edges of a bulk crystal in our DFT code, 2 runs (2 to 4 atoms): 4 to 9 s each on 16 vCPUs (AMD EPYC).", "HSE06 band edges of a bulk crystal in our DFT code, 2 runs (2 to 4 atoms): 5 to 8 s each on 16 vCPUs (AMD EPYC).", "r²SCAN+rVV10 relaxation of a slab in our DFT code, 3 runs (64 to 134 atoms): 41 to 318 s each on 16 vCPUs (Intel Xeon).", "r²SCAN+rVV10 single point of a slab in our DFT code, 3 runs (64 to 134 atoms): 46 to 130 s each on 16 vCPUs (AMD EPYC, Intel Xeon)."]}